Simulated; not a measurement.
{"series": "Pairs of Ge on a site of C with a defect on a site of C in diamond, at the charge -2", "what_changes": "the partner", "about": "These values are gathered from the members' own records, and the series may have further members that aren't given here. A pair of members is compared in the methods that have both. The methods disagree on it if two put it in opposite orders, each by more than any stated margin, and it's otherwise too close to tell if one is within that margin. Signs are counted likewise. A percentage is null where the mean size is within the margin. Agreement between methods doesn't show that they're right.", "quantities": [{"quantity": "the relaxation volume with the Fermi level tied to the valence band's edge, in Å³", "methods_and_checks": ["Plane-wave PAW DFT, from supercells' stresses, with each method on its own lattice. Against measurements, and as a share of their mean size, HSE06 missed the volumes of 12 dopants in Si, Ge, GaAs and diamond by 20% on average, the pressure shifts of 16 levels in Si, Ge, GaAs and InP by 19%, and the traceless dipoles of 6 defects in Si and diamond by 26%, with every clear sign right. Most of those levels' shifts are largely the band's own. No other host was checked, and so no oxide or nitride."], "members": [{"member": "Be on a site of C", "note": "In the search this pair lay above its separated parts at every Fermi level, so it isn't bound, and would last only while they can't move.", "HSE06": 14.2, "DD-r²SCAN": 14.3, "r²SCAN": 14.5}, {"member": "a vacancy of C", "HSE06": 5.7, "DD-r²SCAN": 5.7, "r²SCAN": 5.8}], "agreement": {"margin": 0.7, "all methods": {"on_each_member's_sign": {"agree": 2, "disagree": 0}, "on_each_pair's_order": {"agree": 1, "disagree": 0}}, "DD-r²SCAN against HSE06": {"on_each_member's_sign": {"agree": 2, "disagree": 0}, "on_each_pair's_order": {"agree": 1, "disagree": 0}, "mean_difference": 0.05, "mean_absolute_difference_as_percent_of_the_mean_size": 0.5, "mean_absolute_difference_in_changes_between_members_as_percent_of_their_mean_size": 1.2}, "r²SCAN against HSE06": {"on_each_member's_sign": {"agree": 2, "disagree": 0}, "on_each_pair's_order": {"agree": 1, "disagree": 0}, "mean_difference": 0.2, "mean_absolute_difference_as_percent_of_the_mean_size": 2.0, "mean_absolute_difference_in_changes_between_members_as_percent_of_their_mean_size": 2.4}}}]}